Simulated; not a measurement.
{"formula": "MnThTe3", "space_group": "Cmcm", "property": "effective masses", "method": {"name": "r²SCAN+rVV10 without spin–orbit coupling or phonons, as the bare bands' conductivity masses, averaged over each edge's carriers at 300 K", "program": "The DFT code and BoltzTraP2 26.3.1", "known_error": "We have no test on magnets or on the bands of thorium, whose masses depend strongly on the functional."}, "notes": ["A carrier's mass is the harmonic mean over directions.", "The distance to the next band is the least at one k-point, among the states within 0.1 eV of the edge.", "The moments are held in their order, which a real crystal may have lost at 300 K. Another order, even of nearly the same energy, can halve or double a heavy mass.", "In reality an actinide's 5f bands are much changed by spin–orbit coupling and by correlation, which are left out, so the figures for any edge that is made of them are only a rough guide.", "The remaining notes are on the crystal's structure and ground state.", "Without a U, the gap in r²SCAN+rVV10 of a compound with moments on an open d shell can be several times too narrow.", "With spin–orbit coupling a gap in r²SCAN+rVV10 is usually too narrow, so it needn't be nearer the real one than the gap without.", "r²SCAN+rVV10 can choose the wrong magnetic order, or give one to a crystal that really has none."], "caution": "Some of these results are doubtful; see the notes after them.", "structure": {"cell": {"a": 4.295, "b": 13.674, "c": 10.011}, "sites": [["Mn", "4a", 0, 0, 0], ["Th", "4c", 0, 0.2484, 0.25], ["Te", "4c", 0, 0.9187, 0.25], ["Te", "8f", 0, 0.3565, 0.5557]], "relaxed_in": "r²SCAN+rVV10", "starting_structure": "a guess, made by putting other elements into another crystal's structure, and relaxing or resizing it with learned potentials"}, "values": {"electron_mass_mₑ": 1.0, "electron_masses_by_direction_mₑ": {"along c": 0.8, "along a": 0.88, "along b": 1.7}, "electron_density_of_states_mass_mₑ": 1.4, "effective_density_of_conduction_states_at_300_K_per_cm3": 4.1e+19, "distance_to_the_next_conduction_band_of_its_spin_eV": 0.38, "hole_mass_mₑ": 0.34, "hole_masses_by_direction_mₑ": {"along c": 0.18, "along a": 0.59, "along b": 0.61}, "hole_density_of_states_mass_mₑ": 0.37, "effective_density_of_valence_states_at_300_K_per_cm3": 5.7e+18, "distance_to_the_next_valence_band_of_its_spin_eV": 0.43}, "ground_state": {"method": "r²SCAN+rVV10", "program": "dft", "energy_above_hull_meV_per_atom": 0, "magnetic_order": "antiferromagnetic"}, "notes_on_the_results": {"notes": ["Spin–orbit coupling, which is left out, takes much of r²SCAN+rVV10's gap, so the real masses may be far from these, and even several times lighter.", "The gap of these bands, 0.36 eV, is well under HSE06's, 0.68, so a light band's mass is probably too light.", "The real crystal may be a metal, without these band edges.", "The magnetic cell is twice as large as the crystal's primitive cell. That folds the bands, so the next band can be the same one, brought from another wavevector.", "The remaining notes are on the crystal's structure and ground state.", "The ground state's band edges weren't searched for again with spin–orbit coupling, so its gap with that may be too wide."]}, "run_times": {"this_property": ["r²SCAN+rVV10 single point with band energies, 7 runs (20 atoms, 144 k-points, spin-polarised): from 49 s (bands at 1 k-point) to 5.0 min (bands at 320 k-points) on 16 vCPUs, summing to 20 min.", "BoltzTraP2, band interpolation and Boltzmann transport (20 atoms, 8 bands, 664 irreducible k-points): 13 s on 4 vCPUs (Intel Xeon).", "Together these used 5.3 vCPU-hours."]}}